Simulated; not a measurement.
{"material": "P6₂22 NbSi₂(0001) on P6₃/mmc SrCuAs(0001)", "family": "metals on semiconductors and insulators", "design": {"substrate": "SrCuAs", "film": "NbSi2", "fit": 1}, "method": "One abrupt interface between two stoichiometric slabs in vacuum, at 0 K, with the film strained to the substrate. Indices are on the axes of each space group's standard setting. Each crystal was relaxed beforehand in r²SCAN+rVV10 in VASP. The learned potential PET-MAD ranked its faces and endings, and with D3 chose the arrangement, and but for magnetic metals and some other magnets set the film's thinning and inner displacements and each slab's far face, which DFT holds as they are. r²SCAN+rVV10 in our DFT code (PAW, 480 eV, dipole correction) relaxed up to 6 Å on each side of the interface, and the same atoms of each slab alone, for up to three pairs of endings. The values are those of the pair with the highest work of separation less the cost of its two cuts, which is the potential's less what the bare slabs gain in DFT. Band edges are those of the unstrained bulk crystals in HSE06, plus any spin–orbit shift from r²SCAN in VASP, lined up by the atoms' potentials in each slab's middle, and followed to the interface along any field there.", "check_against_measurements": {"summary": "The barriers were compared with published measurements on 249 pairs, whatever face was measured and with a pair's two barriers related by its measured gap, and were 0.45 eV off for electrons and 0.53 for holes (root mean square), with the largest misses on wide gaps. Their differences between two substrates under one metal beat predicting none, though for electrons only narrowly without the gaps of over 5 eV, but those between two metals on one substrate didn't: they were 0.44 eV off against 0.38, though 70% of those measured at 0.2 eV or more had the right sign. The works were compared with those of 62 pairs, mostly from liquid drops on ceramics or glass and then raised by 28% (the median by which the solid metals' calculated surface energies exceed their liquids' measured surface tensions), and were 0.76 J/m² too high on average, most of all on nitrides, SiC and diamond, and their differences were worse than predicting none (1.04 against 0.54 J/m²). The dipole is unchecked. Where two metals' barriers were calculated to differ by 0.65 eV or more, the measured difference was typically a third of that, so a ranking of metals is the calculation's, and may not hold in real contacts. The 25 electron barriers that were calculated at 0.6 eV or less, with 1.5 eV or more for holes, were 0.5 eV too low on average. About a fifth of the library was added after this comparison: most of its magnets, ordered alloys and semimetals, every crystal of over 24 atoms, and those with Pr, Nd or a noble gas. Eleven electron barriers with those metals, seven of them Cr's, were then 0.77 eV off, or 0.43 without Cr on BN, which was 2.2 eV too low. Three more were stopped unfinished.", "properties": {"electron barrier": {"bar": "missed, with an error in a change of substrate of 0.63 eV, against a bar of 0.40 and 1.31 for predicting no change", "least_change_taken_as_resolved": "0.65 eV"}, "hole barrier": {"bar": "missed, with an error in a change of substrate of 0.80 eV, against a bar of 0.40 and 1.71 for predicting no change", "least_change_taken_as_resolved": "0.8 eV"}}, "failed": {"a barrier's change between two metals on one substrate": "an error of 0.44 eV, against a bar of 0.40 and 0.38 for predicting no change", "work of separation": "an error in a change of 1.04 J/m², against a bar of 0.45 and 0.54 for predicting no change"}}, "known_limit": "Against measurements of liquid metals on crystals with a gap, this method's works of separation did worse than predicting no change. They are those of ideal, clean faces, and can be many times the measured ones, above all on diamond, SiC and nitrides.", "warnings": ["Nothing tests how far the two crystals would react in time, or whether this interface could be grown. Other faces, endings or oxygen contents can give very different values."], "caution": "Some of these results are doubtful; see the notes after them.", "substrate": {"formula": "SrCuAs", "space_group": "P6_3/mmc", "lattice_lengths_A": [4.242, 4.242, 8.512], "face": "(0001)", "cells_in_the_ending": 2, "outer_planes_before_relaxing": "Sr, Cu₂As₂ at 2.1 Å", "on_the_relaxed_bare_face": "each element's outermost atom lies at a depth of 0.0 Å for Sr, 1.7 Å for As and 1.7 Å for Cu", "hse06_gap_eV": 0.52, "r2scan_rvv10_gap_without_spin_orbit_coupling_eV": 0.11, "spin_orbit_coupling_included": true, "bare_ionisation_energy_eV": 2.02, "bare_electron_affinity_eV": 1.5}, "film": {"formula": "NbSi2", "space_group": "P6_222", "lattice_lengths_A": [4.785, 4.785, 6.576], "face": "(0001)", "cells_in_the_ending": 1, "outer_planes_before_relaxing": "NbSi₂, NbSi₂ at 2.2 Å", "on_the_relaxed_bare_face": "each element's outermost atom lies at a depth of 0.0 Å for Si and 0.1 Å for Nb", "note": "The lattice lengths are the unstrained crystal's, and the bare levels the strained film's.", "bare_work_function_eV": 4.15}, "fit": "3 cells of NbSi₂(0001) on 4 of SrCuAs(0001), with [10-10] along [11-20], in 62.3 Å² and 126 atoms; the film is strained by +2.4% and +2.4% in the plane and −0.8% along its normal", "values": {"electron_barrier_eV": 0.79, "hole_barrier_eV": -0.26, "work_of_separation_J_per_m2": 1.05, "shortest_distance_across_A": 3.02, "interface_dipole_eV": 1.87}, "standard_errors": {"electron_barrier_eV": 0.26, "hole_barrier_eV": 0.26, "interface_dipole_eV": 0.26}, "definitions": {"electron_barrier_eV": "The substrate's conduction edge less the Fermi level.", "hole_barrier_eV": "The Fermi level less the substrate's valence edge.", "work_of_separation_J_per_m2": "The energy to part the interface into two relaxed slabs, with the film still strained.", "shortest_distance_across_A": "The shortest distance between an atom of the substrate and one of the film.", "interface_dipole_eV": "How far joining raises the film's levels against the substrate's, from where a common vacuum level puts them.", "standard_errors": "Rough allowances for tied endings, a field in a slab, charge in r²SCAN's bands or a semimetal's gap on the k-mesh. They aren't statistical, and leave out the method's own error."}, "search": ["the learned potential PET-MAD, with D3's dispersion, relaxed 30 placings, and has a work of separation of 1.11 J/m² for this one", "SrCuAs(0001) is made neutral by a partly filled outer plane, and ends, before relaxing and in 2 cells of its face, in Sr, Cu₂As₂ at 2.1 Å", "NbSi₂ ends, before relaxing and in one cell of its face, in NbSi₂, NbSi₂ at 2.2 Å", "NbSi₂ is chiral, and the search may have laid it in either hand"], "other_endings": [], "bonding": "shortest distance across 3.02 Å (Si–Sr, the film's atom first); contacts within 1.17 times their covalent radii and 0.7 Å of both atoms' shortest: Si–Sr 8.0 per nm² at 3.02–3.51 Å, Nb–Sr 3.2 per nm² at 3.59–3.60 Å", "structure": {"cell_A": [[-8.484, 0.0, 0.0], [4.242, -7.347, 0.0], [0.0, 0.0, 51.84]], "symbols": "Sr Cu As Cu As Sr Sr Cu As Cu As Sr Sr Cu As Cu As Sr Sr Cu As Cu As Sr Sr Cu As Cu As Sr Sr Cu As Cu As Sr Sr Cu As Cu As Sr Sr Cu As Cu As Sr Sr Cu As Cu As Sr Sr Cu As Cu As Sr Sr Cu As Cu As Sr Sr Cu As Cu As Sr Nb Si Si Nb Si Si Nb Si Si Nb Si Si Nb Si Si Nb Si Si Nb Si Si Nb Si Si Nb Si Si Nb Si Si Nb Si Si Nb Si Si Nb Si Si Nb Si Si Nb Si Si Nb Si Si Nb Si Si Nb Si Si", "substrate_atoms": 72, "positions_from_the_learned_potential_A": [[-6.3, -3.64, 6.7], [-2.18, -1.26, 8.39], [-0.03, -2.46, 8.37], [-4.19, -4.87, 8.53], [-2.11, -6.12, 8.51], [2.11, -3.68, 10.59], [-2.11, -3.67, 10.56], [-0.0, -2.45, 12.69], [-2.12, -1.22, 12.69], [-2.12, -6.12, 12.69], [-4.24, -4.9, 12.69], [2.12, -3.67, 14.82], [-2.12, -3.67, 14.82], [-2.12, -1.22, 16.94], [-0.0, -2.45, 16.94], [-4.24, -4.9, 16.94], [-2.12, -6.12, 16.94], [2.12, -3.67, 19.07], [-2.12, -3.67, 19.07], [-0.0, -2.45, 21.2], [-2.12, -1.22, 21.2], [-2.12, -6.12, 21.2], [-4.24, -4.9, 21.2], [2.12, -3.67, 23.33], [-2.12, -3.67, 23.33], [-2.12, -1.22, 25.46], [-0.0, -2.45, 25.46], [-4.24, -4.9, 25.46], [-2.12, -6.12, 25.46], [2.1, -3.69, 27.64], [-2.1, -3.68, 27.61], [0.05, -2.42, 29.79], [-2.11, -1.22, 29.67], [-2.17, -6.15, 29.69], [-4.25, -4.9, 29.63], [-2.22, -3.66, 31.62], [-4.18, -7.31, 6.7], [-0.06, -4.93, 8.39], [2.1, -6.14, 8.37], [-6.31, -1.19, 8.53], [-4.24, -2.44, 8.51], [-0.01, -0.01, 10.59], [0.01, -7.34, 10.56], [2.12, -6.12, 12.69], [-0.0, -4.9, 12.69], [-4.24, -2.45, 12.69], [-6.36, -1.22, 12.69], [0.0, 0.0, 14.82], [-4.24, -0.0, 14.82], [-0.0, -4.9, 16.94], [2.12, -6.12, 16.94], [-6.36, -1.22, 16.94], [-4.24, -2.45, 16.94], [0.0, 0.0, 19.07], [-4.24, -0.0, 19.07], [2.12, -6.12, 21.2], [-0.0, -4.9, 21.2], [-4.24, -2.45, 21.2], [-6.36, -1.22, 21.2], [0.0, 0.0, 23.33], [-4.24, -0.0, 23.33], [-0.0, -4.9, 25.46], [2.12, -6.12, 25.46], [-6.36, -1.22, 25.46], [-4.24, -2.45, 25.46], [-0.01, -0.0, 27.63], [0.01, -7.33, 27.61], [2.17, -6.1, 29.79], [0.02, -4.89, 29.82], [-4.29, -2.48, 29.61], [-6.37, -1.22, 29.63], [-4.29, -0.08, 31.62], [0.86, -6.84, 45.06], [3.76, -6.78, 45.14], [-2.04, -2.0, 45.14], [-1.26, -0.72, 42.98], [-4.15, -0.72, 42.98], [-6.84, -0.72, 42.98], [-3.37, -6.85, 40.83], [2.31, -6.79, 40.82], [-0.58, -2.0, 40.83], [0.87, -6.84, 38.66], [3.66, -6.78, 38.65], [-1.92, -1.99, 38.66], [-1.26, -0.72, 36.49], [-4.14, -0.74, 36.54], [-6.85, -0.72, 36.46], [-3.37, -6.84, 34.38], [2.22, -6.81, 34.27], [-0.51, -1.98, 34.27], [-3.38, -4.39, 45.06], [-0.48, -4.33, 45.14], [-2.04, -6.9, 45.14], [-1.26, -5.62, 42.98], [-4.15, -5.61, 42.98], [1.64, -5.62, 42.98], [0.87, -4.4, 40.83], [-1.93, -4.34, 40.82], [-0.58, -6.9, 40.83], [-3.38, -4.4, 38.66], [-0.57, -4.31, 38.68], [-1.94, -6.93, 38.67], [-1.25, -5.62, 36.58], [-4.15, -5.62, 36.46], [1.64, -5.61, 36.46], [0.86, -4.4, 34.35], [-1.99, -4.41, 34.46], [-0.56, -6.85, 34.46], [0.86, -1.94, 45.06], [-4.73, -1.88, 45.14], [2.2, -4.45, 45.14], [-5.5, -3.17, 42.98], [0.09, -3.17, 42.98], [-2.6, -3.17, 42.98], [-3.37, -1.95, 40.83], [-6.17, -1.89, 40.82], [-4.82, -4.45, 40.83], [0.87, -1.95, 38.65], [-4.83, -1.9, 38.67], [2.31, -4.46, 38.65], [-5.49, -3.17, 36.49], [0.11, -3.18, 36.46], [-2.61, -3.15, 36.54], [-3.37, -1.94, 34.47], [-6.23, -1.9, 34.27], [-4.7, -4.41, 34.27]], "relaxed_positions_A": [[-6.3, -3.64, 6.7], [-2.18, -1.26, 8.39], [-0.03, -2.46, 8.37], [-4.19, -4.87, 8.53], [-2.11, -6.12, 8.51], [2.11, -3.68, 10.59], [-2.11, -3.67, 10.56], [0.0, -2.45, 12.69], [-2.12, -1.22, 12.69], [-2.12, -6.12, 12.69], [-4.24, -4.9, 12.69], [2.12, -3.67, 14.82], [-2.12, -3.67, 14.82], [-2.12, -1.22, 16.94], [0.0, -2.45, 16.94], [-4.24, -4.9, 16.94], [-2.12, -6.12, 16.94], [2.12, -3.67, 19.07], [-2.12, -3.67, 19.07], [0.0, -2.45, 21.2], [-2.12, -1.22, 21.2], [-2.12, -6.12, 21.2], [-4.24, -4.9, 21.2], [2.12, -3.67, 23.33], [-2.12, -3.67, 23.33], [-2.12, -1.22, 25.46], [0.0, -2.45, 25.46], [-4.24, -4.9, 25.46], [-2.12, -6.12, 25.46], [2.11, -3.68, 27.63], [-2.1, -3.68, 27.61], [0.02, -2.38, 29.81], [-2.11, -1.22, 29.67], [-2.18, -6.14, 29.72], [-4.22, -4.91, 29.65], [-2.19, -3.64, 31.69], [-4.18, -7.31, 6.7], [-0.06, -4.93, 8.39], [2.1, -6.14, 8.37], [-6.31, -1.19, 8.53], [-4.24, -2.44, 8.51], [-0.01, -0.01, 10.59], [0.01, -7.34, 10.56], [2.12, -6.12, 12.69], [0.0, -4.9, 12.69], [-4.24, -2.45, 12.69], [-6.36, -1.22, 12.69], [0.0, 0.0, 14.82], [-4.24, 0.0, 14.82], [0.0, -4.9, 16.94], [2.12, -6.12, 16.94], [-6.36, -1.22, 16.94], [-4.24, -2.45, 16.94], [0.0, 0.0, 19.07], [-4.24, 0.0, 19.07], [2.12, -6.12, 21.2], [0.0, -4.9, 21.2], [-4.24, -2.45, 21.2], [-6.36, -1.22, 21.2], [0.0, 0.0, 23.33], [-4.24, 0.0, 23.33], [0.0, -4.9, 25.46], [2.12, -6.12, 25.46], [-6.36, -1.22, 25.46], [-4.24, -2.45, 25.46], [-0.01, -0.0, 27.62], [0.02, -7.34, 27.61], [2.14, -6.06, 29.82], [0.03, -4.89, 29.78], [-4.31, -2.48, 29.67], [-6.35, -1.23, 29.65], [-4.27, -0.08, 31.68], [0.86, -6.84, 45.22], [3.75, -6.78, 45.29], [-2.04, -2.01, 45.3], [-1.26, -0.73, 43.14], [-4.15, -0.72, 43.14], [-6.85, -0.73, 43.14], [-3.38, -6.85, 40.98], [2.31, -6.79, 40.98], [-0.58, -2.01, 40.98], [0.87, -6.84, 38.8], [3.66, -6.78, 38.78], [-1.92, -1.99, 38.8], [-1.26, -0.72, 36.57], [-4.18, -0.73, 36.67], [-6.84, -0.73, 36.58], [-3.24, -6.76, 34.51], [1.97, -6.87, 34.31], [-0.63, -2.12, 34.35], [-3.38, -4.39, 45.22], [-0.49, -4.33, 45.29], [-2.05, -6.91, 45.3], [-1.26, -5.63, 43.14], [-4.15, -5.62, 43.14], [1.64, -5.63, 43.14], [0.86, -4.4, 40.98], [-1.93, -4.35, 40.98], [-0.58, -6.91, 40.98], [-3.39, -4.41, 38.8], [-0.57, -4.3, 38.82], [-1.95, -6.95, 38.82], [-1.25, -5.63, 36.73], [-4.2, -5.62, 36.56], [1.69, -5.63, 36.56], [0.69, -4.52, 34.49], [-1.97, -4.38, 34.61], [-0.55, -6.88, 34.6], [0.86, -1.95, 45.22], [-4.73, -1.89, 45.29], [2.2, -4.46, 45.3], [-5.5, -3.18, 43.14], [0.09, -3.17, 43.14], [-2.61, -3.18, 43.14], [-3.38, -1.95, 40.98], [-6.18, -1.9, 40.98], [-4.82, -4.46, 40.98], [0.86, -1.95, 38.79], [-4.84, -1.91, 38.8], [2.31, -4.46, 38.78], [-5.49, -3.18, 36.57], [0.1, -3.17, 36.57], [-2.58, -3.17, 36.67], [-3.38, -1.95, 34.62], [-6.1, -1.74, 34.34], [-4.44, -4.39, 34.28]], "largest_force_eV_per_A": 0.068}, "notes_on_the_results": {"warnings": ["Alone, the slab of SrCuAs has states deep in its gap, as a face that isn't fully reconstructed does. Its bare levels, the dipole and the work may therefore be far from a real surface's, and so may the line-up where the crystals hardly bond.", "The Fermi level has reached r²SCAN's own valence band, whose carriers hold it back, so the barriers are less sure. The edges are read just behind the relaxed atoms.", "A negative barrier's size isn't reliable, since the edges were corrected after the charge had settled, and the k-mesh misses the band's extremum. It means that there is little or no barrier, and that the other is about the gap."]}, "run_times": ["structure search with the learned potential PET-MAD and D3 (126 atoms): 165 s on 16 vCPUs (AMD EPYC).", "r²SCAN+rVV10 potentials and edges of a bulk crystal in our DFT code (6 atoms): 8 s on 16 vCPUs (AMD EPYC).", "HSE06 band edges of a bulk crystal in our DFT code (6 atoms): 10 s on 16 vCPUs (AMD EPYC).", "r²SCAN+rVV10 relaxation of a slab in our DFT code, 2 runs (72 to 126 atoms): 387 to 3,432 s each on 16 vCPUs (AMD EPYC, Intel Xeon).", "r²SCAN+rVV10 single point of a slab in our DFT code, 2 runs (72 to 126 atoms): 1,366 to 1,554 s each on 16 vCPUs (AMD EPYC).", "r²SCAN+rVV10 relaxation of a slab in our DFT code (54 atoms): 71 s on 16 vCPUs (AMD EPYC).", "r²SCAN+rVV10 single point of a slab in our DFT code (54 atoms): 52 s on 16 vCPUs (AMD EPYC)."]}